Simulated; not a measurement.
{"series": "Adsorption of the chlorosilanes on bare α-MoO₃(010)", "what_changes": "the number of Cl", "about": "These values are gathered from the members' own records, and the series may have further members that aren't given here. A pair of members is compared in the methods that have both. The methods disagree on it if two put it in opposite orders, each by more than any stated margin, and it's otherwise too close to tell if one is within that margin. Signs are counted likewise. A percentage is null where the mean size is within the margin. Agreement between methods doesn't show that they're right.", "quantities": [{"quantity": "adsorption energy, in eV", "methods_and_checks": ["Plane-wave PAW DFT, with one adsorbate in a periodic slab's cell. A learned potential proposed the poses, r²SCAN+rVV10 relaxed the best, and the other functionals took its lowest structure, which they relaxed again on metals and left as it was elsewhere, so another form may be lower in them. Each value is for the lowest structure found in which the adsorbate stays whole, counted from the clean slab and the free adsorbate, and is negative for binding. A member that reacted in every start, or in effect in its lowest structure, is missing. Reactions weren't searched for and no barrier was calculated, so a member with no remark on a lower product may be only metastable too. Members can also differ in their cell, as each one's coverage shows, and unlike surfaces in their slab's thickness and in how fully they're ended."], "members": [{"member": "SiH4", "note": "0.8 per nm²; no bond to the surface; the search also met a lower product of a reaction, at -2.08 eV in r²SCAN+rVV10; that product may have a partly filled band, so its energy may depend more than usual on the coverage; its class is unchecked against measurements; its own record has a doubt", "r²SCAN+rVV10": -0.2, "rev-vdW-DF2": -0.15, "RPBE-D3": -0.17, "HSE06-D3": -0.23, "ωB97M-V": -0.22}, {"member": "SiH2Cl2", "note": "0.8 per nm²; no bond to the surface; the search also met a lower product of a reaction, at -1.96 eV in r²SCAN+rVV10; that product may have a partly filled band, so its energy may depend more than usual on the coverage; its class is unchecked against measurements; its own record has a doubt", "r²SCAN+rVV10": -0.31, "rev-vdW-DF2": -0.24, "RPBE-D3": -0.27, "HSE06-D3": -0.37, "ωB97M-V": -0.32}, {"member": "SiCl4", "note": "0.8 per nm²; no bond to the surface; its class is unchecked against measurements", "r²SCAN+rVV10": -0.34, "rev-vdW-DF2": -0.26, "RPBE-D3": -0.31, "HSE06-D3": -0.42, "ωB97M-V": -0.36}], "agreement": {"margin": 0.05, "all methods": {"on_each_member's_sign": {"agree": 3, "disagree": 0}, "on_each_pair's_order": {"agree": 2, "disagree": 0, "too_close_to_tell": 1}}, "rev-vdW-DF2 against r²SCAN+rVV10": {"on_each_member's_sign": {"agree": 3, "disagree": 0}, "on_each_pair's_order": {"agree": 2, "disagree": 0, "too_close_to_tell": 1}, "mean_difference": 0.0667, "mean_absolute_difference_as_percent_of_the_mean_size": 23.5, "mean_absolute_difference_in_changes_between_members_as_percent_of_their_mean_size": 21.4}, "RPBE-D3 against r²SCAN+rVV10": {"on_each_member's_sign": {"agree": 3, "disagree": 0}, "on_each_pair's_order": {"agree": 2, "disagree": 0, "too_close_to_tell": 1}, "mean_difference": 0.0333, "mean_absolute_difference_as_percent_of_the_mean_size": 11.8, "mean_absolute_difference_in_changes_between_members_as_percent_of_their_mean_size": 7.1}, "HSE06-D3 against r²SCAN+rVV10": {"on_each_member's_sign": {"agree": 3, "disagree": 0}, "on_each_pair's_order": {"agree": 2, "disagree": 0, "too_close_to_tell": 1}, "mean_difference": -0.0567, "mean_absolute_difference_as_percent_of_the_mean_size": 20.0, "mean_absolute_difference_in_changes_between_members_as_percent_of_their_mean_size": 35.7}, "ωB97M-V against r²SCAN+rVV10": {"on_each_member's_sign": {"agree": 3, "disagree": 0}, "on_each_pair's_order": {"agree": 2, "disagree": 0, "too_close_to_tell": 1}, "mean_difference": -0.0167, "mean_absolute_difference_as_percent_of_the_mean_size": 5.9, "mean_absolute_difference_in_changes_between_members_as_percent_of_their_mean_size": 7.1}}}]}